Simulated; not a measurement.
{"formula": "CsCu2AtCl2", "space_group": "P2_1/m", "property": "effective masses", "method": {"name": "r²SCAN+rVV10 without spin–orbit coupling or phonons, as the bare bands' conductivity masses, averaged over each edge's carriers at 300 K", "program": "The DFT code and BoltzTraP2 26.3.1"}, "notes": ["A carrier's mass is the harmonic mean over directions.", "The distance to the next band is the least at one k-point, among the states within 0.1 eV of the edge.", "A density-of-states mass gives the effective density of states at 300 K, and can lie under the conductivity mass where a band isn't parabolic.", "Spin–orbit coupling on its heavy atoms can change the masses markedly.", "The remaining notes are on the crystal's structure and ground state.", "Nearly all the compounds of At from which the hull is built are copies of like elements' compounds, so a missing competing phase is likelier than usual.", "Spin–orbit coupling, left out unless a result names it, is strong in At. In our r²SCAN tests it raised four astatides' formation energies by 0.2 eV per At atom, lowered KAtF₄'s by as much, and narrowed the astatides' gaps by up to 0.9 eV.", "r²SCAN+rVV10 puts Cu's and Ag's filled d levels too high, so such a compound's gap is typically 1 to 2 eV too narrow, and can close.", "With spin–orbit coupling a gap in r²SCAN+rVV10 is usually too narrow, so it needn't be nearer the real one than the gap without."], "caution": "Some of these results are doubtful; see the notes after them.", "structure": {"cell": {"a": 7.365, "b": 5.473, "c": 8.98, "beta": 111.35}, "sites": [["Cs", "2e", 0.1748, 0.25, 0.3802], ["Cu", "4f", 0.3903, 0.5072, 0.8571], ["At", "2e", 0.7302, 0.25, 0.924], ["Cl", "2e", 0.1173, 0.25, 0.7431], ["Cl", "2e", 0.6382, 0.25, 0.3676]], "relaxed_in": "r²SCAN+rVV10", "starting_structure": "a guess, made by putting other elements into another crystal's structure, with its cell estimated from like compounds, by learned potentials and a fit to DFT's volumes"}, "values": {"electron_mass_mₑ": 0.36, "electron_masses_by_direction_mₑ": {"at 6° from a": 0.28, "along b": 0.38, "at 6° from the normal to the ab plane": 0.49}, "electron_density_of_states_mass_mₑ": 0.36, "effective_density_of_conduction_states_at_300_K_per_cm3": 5.4e+18, "conduction_bottom_at": "Γ", "distance_to_the_next_conduction_band_eV": 1.33, "hole_mass_mₑ": 6.5, "hole_masses_by_direction_mₑ": {"at 4° from c": 4.9, "along b": 5.2, "at 4° from the normal to the bc plane": 17}, "hole_density_of_states_mass_mₑ": 5.6, "effective_density_of_valence_states_at_300_K_per_cm3": 3.3e+20, "valence_top_at": "Γ", "distance_to_the_next_valence_band_eV": 0.0}, "ground_state": {"method": "r²SCAN+rVV10", "program": "dft", "energy_above_hull_meV_per_atom": 0, "magnetic_order": "none"}, "notes_on_the_results": {"on_the_method": {"known_error": "We have no test on bands as narrow as its holes', whose masses depend strongly on the functional, and whose real carriers often hop as small polarons."}}, "run_times": {"this_property": ["r²SCAN+rVV10 single point with band energies, 6 runs (12 atoms, 36 k-points): from 18 s (bands at 52 k-points) to 68 s (bands at 320 k-points) on 16 vCPUs (Intel Xeon), summing to 3.7 min.", "BoltzTraP2, band interpolation and Boltzmann transport (12 atoms, 9 bands, 470 irreducible k-points): 14 s on 4 vCPUs (AMD EPYC).", "Together these used 60 vCPU-minutes."]}}